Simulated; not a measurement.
{"formula": "Fr3P2", "space_group": "C2/c", "property": "Bader charges", "method": {"name": "r²SCAN+rVV10, with Bader's analysis of the density", "program": "our DFT code", "known_error": "In our tests on over 100 crystals, our DFT code's and VASP's mean charges of an element differed by 0.01 e in the median, and by about 0.3 e at most, in perchlorates, where our DFT code's match a calculation with all the electrons."}, "notes": ["A Bader charge is not an oxidation state: in a salt it's usually smaller, and in an alloy it also counts how the atoms share the space.", "Our own script averages the atoms' charges, and gives any maximum of the density on a bond between two like atoms of a non-metal or metalloid to those atoms.", "Electrons between the atoms, as in an electride, count as an atom's unless the density has a maximum there.", "The values leave out spin–orbit coupling.", "The remaining notes are on the crystal's structure and ground state.", "Nearly all the compounds of Fr from which the hull is built are copies of like elements' compounds, so a missing competing phase is likelier than usual."], "caution": "The crystal's structure or ground state is in some doubt; see the notes after the results.", "values": {"mean_charges_e": {"Fr": 0.68, "P": -1.02}, "mean_basin_volumes_Å3": {"Fr": 41.9, "P": 36.5}}, "structure": {"cell": {"a": 9.258, "b": 9.531, "c": 9.301, "beta": 104.55}, "sites": [["Fr", "4e", 0, 0.1766, 0.25], ["Fr", "8f", 0.2044, 0.4589, 0.9724], ["P", "8f", 0.0763, 0.1982, 0.6797]], "relaxed_in": "r²SCAN+rVV10", "starting_structure": "a guess, made by putting other elements into a structure that a learned potential had relaxed, and scaling its cell"}, "ground_state": {"method": "r²SCAN+rVV10", "program": "our DFT code", "energy_above_hull_meV_per_atom": 5, "magnetic_order": "ferromagnetic", "kind_of_order_is_decided_in_this_method": false}, "notes_on_the_results": {"notes": ["The remaining notes are on the crystal's structure and ground state.", "DFT often gives a metal weak moments that the real one lacks, so this one's may not be real."]}, "run_times": {"this_property": ["Our DFT code, r²SCAN+rVV10 single point with Bader charges (10 atoms, 256 k-points, spin-polarised): 76 s on 16 vCPUs (Intel Xeon)."]}}